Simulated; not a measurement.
{"material": "amorphous La₄₆Si₄₁Sr₈Y₅ oxynitride with 15% N", "family": "silicate, aluminate and oxynitride glasses", "design": {"Al": 0, "Mg": 0, "Sr": 8, "La": 46, "Y": 5, "Sc": 0, "Ta": 0, "Ti": 0, "nitrogen": 15}, "nominal_atomic_percent": {"La": 18.05, "Si": 16.09, "Sr": 3.14, "Y": 1.96, "O": 51.65, "N": 9.12}, "method": "One small cell of this glass, which a learned potential quenched from the melt. r²SCAN in the DFT code relaxed the atoms without spin, in a cell whose volume the potential had set, and HSE06 was run on the result. A gap lies between a cell's highest filled and lowest empty levels at Γ, so tail and defect states count. The formation energy is from the elements' crystals and O₂ and N₂ molecules, with no correction. The quench is many orders of magnitude faster than any real melt's, and the glass has no hydrogen or pores, so a deposited film may be denser or lighter. This composition may crystallise, unmix or lose nitrogen when it is really melted.", "check_against_measurements": "None of these values has been checked against measurements.", "atoms_in_the_cell": {"La": 14, "N": 7, "O": 41, "Si": 13, "Sr": 3, "Y": 1}, "shows_crystalline_order": false, "formation_energy_ev_per_atom": -3.085, "r2scan_gap_ev": 3.426, "hse06_gap_ev": 4.265, "relaxation": {"converged": true, "steps": 15, "energy_change_ev": -0.355, "largest_force_left_ev_per_angstrom": 0.056}, "structure_from_the_learned_potential": {"cubic_cell_side_angstrom": 10.576, "positions_angstrom": {"La": [[2.613, 9.351, 1.316], [10.012, 0.752, 3.989], [3.185, 9.971, 5.752], [4.37, 2.658, 0.515], [1.783, 5.786, 1.683], [9.419, 6.934, 10.274], [6.459, 9.88, 2.524], [9.946, 7.884, 6.002], [7.039, 6.093, 2.697], [5.775, 10.099, 9.115], [0.329, 1.587, 0.375], [1.249, 3.598, 5.883], [8.397, 2.976, 8.414], [4.39, 3.119, 7.701]], "N": [[5.914, 6.416, 0.797], [7.771, 3.523, 2.451], [1.99, 1.234, 7.461], [4.066, 1.214, 9.305], [5.015, 9.257, 0.723], [8.128, 9.411, 6.909], [4.784, 5.496, 3.851]], "O": [[0.562, 9.998, 6.101], [7.361, 0.414, 4.769], [8.534, 8.252, 1.841], [10.458, 2.712, 2.43], [9.836, 5.303, 1.861], [8.531, 2.183, 0.088], [0.9, 5.829, 9.795], [10.212, 1.905, 6.219], [4.057, 2.888, 3.111], [8.132, 6.397, 5.102], [0.107, 3.262, 9.084], [2.264, 4.399, 8.006], [10.119, 8.774, 3.88], [6.794, 1.35, 7.209], [4.964, 5.401, 7.611], [5.522, 9.804, 6.417], [2.158, 4.619, 3.853], [1.941, 1.472, 4.338], [3.852, 3.441, 5.506], [3.238, 9.48, 8.071], [8.08, 9.56, 9.692], [5.357, 7.708, 9.097], [2.144, 3.74, 0.094], [10.187, 5.409, 6.431], [3.681, 7.601, 5.496], [6.171, 1.511, 1.353], [0.146, 10.191, 1.888], [3.296, 7.229, 0.145], [5.97, 3.412, 9.467], [7.757, 4.022, 6.249], [3.017, 7.524, 2.94], [0.521, 7.753, 1.439], [1.722, 10.518, 9.975], [2.634, 1.243, 1.725], [9.575, 4.207, 4.311], [9.918, 0.436, 8.341], [10.037, 8.309, 8.395], [8.324, 5.361, 9.069], [4.171, 0.249, 3.641], [8.359, 0.83, 2.335], [5.657, 7.916, 3.751]], "Si": [[4.921, 7.646, 0.186], [10.049, 8.722, 2.258], [9.424, 3.945, 2.66], [3.723, 4.24, 4.089], [0.422, 0.736, 7.079], [8.85, 4.998, 5.581], [8.994, 9.589, 8.373], [2.722, 0.337, 8.743], [4.201, 7.125, 3.984], [6.994, 10.546, 6.295], [1.317, 4.311, 9.349], [3.142, 1.464, 3.25], [7.71, 2.084, 1.495]], "Sr": [[6.064, 7.304, 6.322], [3.023, 6.926, 8.256], [6.459, 2.693, 4.601]], "Y": [[6.245, 5.541, 9.331]]}}, "structure_relaxed_by_dft": {"cubic_cell_side_angstrom": 10.576, "positions_angstrom": {"La": [[2.546, 9.323, 1.288], [9.958, 0.765, 4.024], [3.28, 10.07, 5.771], [4.478, 2.767, 0.459], [1.71, 5.79, 1.787], [9.458, 6.983, 10.244], [6.375, 9.866, 2.57], [9.935, 7.758, 5.926], [6.974, 6.126, 2.708], [5.83, 10.197, 9.288], [0.47, 1.645, 0.378], [1.365, 3.46, 6.136], [8.53, 3.011, 8.411], [4.879, 3.209, 7.55]], "N": [[5.835, 6.39, 0.848], [7.574, 3.544, 1.938], [1.975, 1.193, 7.415], [4.116, 1.423, 9.207], [4.93, 9.229, 0.837], [8.17, 9.277, 6.882], [4.688, 5.551, 3.882]], "O": [[0.587, 9.924, 6.034], [7.554, 0.56, 4.945], [8.427, 8.277, 1.85], [10.298, 2.741, 2.419], [9.711, 5.339, 1.94], [8.691, 1.916, 10.551], [0.94, 5.831, 9.859], [10.206, 1.831, 6.259], [3.94, 3.044, 3.019], [8.027, 6.346, 5.224], [0.25, 3.279, 9.079], [2.406, 4.447, 8.107], [9.971, 8.831, 3.869], [7.025, 1.204, 7.535], [5.071, 5.492, 7.651], [5.606, 9.952, 6.391], [2.055, 4.674, 4.01], [1.99, 1.411, 4.301], [3.82, 3.414, 5.492], [3.403, 9.594, 8.104], [8.214, 9.247, 9.657], [5.345, 7.761, 9.184], [2.18, 3.786, 0.213], [10.039, 5.045, 6.28], [3.657, 7.641, 5.608], [6.239, 1.256, 0.851], [10.549, 10.249, 1.837], [3.254, 7.201, 0.194], [6.132, 3.512, 9.458], [7.487, 3.909, 6.313], [2.927, 7.614, 3.072], [0.451, 7.783, 1.506], [1.825, 10.566, 9.953], [2.739, 1.19, 1.724], [8.816, 4.043, 4.143], [9.985, 0.274, 8.327], [10.158, 8.178, 8.25], [8.419, 5.388, 9.054], [4.422, 0.55, 3.72], [8.092, 0.99, 2.494], [5.58, 7.974, 3.843]], "Si": [[4.867, 7.639, 0.239], [9.931, 8.77, 2.246], [9.171, 3.912, 2.496], [3.634, 4.291, 4.13], [0.429, 0.616, 7.059], [8.59, 4.846, 5.575], [9.079, 9.435, 8.322], [2.812, 0.447, 8.72], [4.133, 7.168, 4.077], [7.13, 10.57, 6.406], [1.433, 4.345, 9.419], [3.201, 1.531, 3.235], [7.675, 1.978, 1.24]], "Sr": [[6.088, 7.437, 6.4], [3.091, 6.975, 8.245], [6.562, 2.62, 4.225]], "Y": [[6.348, 5.639, 9.384]]}}, "run_times": ["a learned potential's quench at 7 K/ps in LAMMPS, 4 melts to a run, 4 runs (400 to 403 atoms): 3,543 to 4,471 s each on 4 vCPUs (AMD EPYC).", "a learned potential's quench of 6 small cells in LAMMPS (79 atoms): 198 s on 4 vCPUs (AMD EPYC).", "r²SCAN relaxation, 6 runs (79 atoms): 32 to 68 s each on 16 vCPUs (AMD EPYC, Intel Xeon).", "r²SCAN single point, 6 runs (79 atoms): 7 to 18 s each on 16 vCPUs (AMD EPYC, Intel Xeon).", "HSE06 single point, 6 runs (79 atoms): 20 to 31 s each on 16 vCPUs (AMD EPYC)."]}